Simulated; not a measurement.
{"film": "amorphous In–Ga–Zn oxide (In:Ga:Zn = 1:4:1)", "defect": "one F in place of an O", "series": "F atoms in place of O in amorphous In–Ga–Zn oxide (In:Ga:Zn = 1:4:1), from site to site", "method": "Plane-wave PAW DFT in our DFT code, at the one k-point (¼, ¼, ¼) and at the film's own fixed lattice. r²SCAN found the structures, with the middle of a smooth cutoff at 330 eV in the searches and then at 540 eV. HSE06, DD-PBE0 and HISS are single points at those structures, at 510 eV. DD-PBE0 has 1/ε∞ = 0.294 of exact exchange, by the film's calculated ε∞, and HISS is a double range-separated hybrid. An even number of electrons was relaxed without spin, and then tested for a lower magnetic state in r²SCAN, but not in the hybrids. \"HSE06, relaxed\" is no single point, but has each structure converged again in HSE06. At each charge DFT relaxed starting structures about the site. Where a first round of those gave a form of the wanted sort, with an even number of electrons, a learned potential proposed more. The lowest form of that sort was taken, which needn't be the lowest in the cell. Where hops were searched, it then settled, step by step, into any lower minimum that it reaches with its charge kept, either over less than 0.2 eV or, if that minimum is no hop away, by a way no higher than its lowest hop. The film wasn't annealed about it. At +1 it's the ion F⁻ at the chosen O's site, or within 2.5 Å of it. At −1, r²SCAN searched for a form that traps two further electrons on metals, of which one lies within 4.2 Å of that site or of the ion. Where there is none, or the level (+1/−1) lies over the conduction edge, it's a shallow donor as far as this search shows, and any such trap is at most metastable. Its starts had the ion at or beside its site, so that form and level are for an ion that has had no time to diffuse away. Parting into a neutral vacancy and a distant ion is often lower, and is estimated apart, where both were calculated. That adds the vacancy's formation energy to that of the added ion that is its cell's lowest in r²SCAN, with no interaction or barrier. Charge 0 wasn't searched, since all three traps of one electron that we tested gave it to the band in a larger cell. A hop moves the defect by over 1.5 Å, or changes which anions are bonded to each other. It keeps its charge all the way, and in r²SCAN has a barrier back of at least 0.15 eV. Ways on which the charge leaves for a band weren't aimed at, and don't count. A move of under 2.5 Å counts only if the ion both loses a metal and gains one. Changing places with an O was hardly searched. A hop may only cross the void that it's in, and leaving that can take several times as much, so the lowest doesn't show how mobile it is. Its hops were aimed at places between the film's atoms. Most leave its own site vacant, though an O may move in. Those by way of a second vacancy, which may be far lower, weren't searched. A hop's barrier is r²SCAN's highest saddle over the start, with no zero-point energy or correction for images. Where it has several, those within 0.1 eV of that one were tested too, and some lower ones, as where its prefactor is large. Its rate adds the waiting time over any of them that lengthens the wait by a quarter or more in some method. An untested one may still be the slowest. A rate is along that one way, and counts no time in any minimum but the start. A hop's end may fall further. A single hop may be undone, so these aren't the activation energies of diffusion. Climbing-image nudged elastic bands (NEBs) ran towards the likeliest neighbouring minima. A saddle was sought at each hump, and any that converged was relaxed down both sides, until saddles, or NEBs with no hump, joined the two ends, or a few rounds had run. The lowest hops found are given, with each sort of end in turn. Rates are from harmonic transition-state theory with quantum modes and no thermal expansion, times Skodje and Truhlar's tunnelling factor for a parabolic barrier. A prefactor is one saddle's rate divided by exp(−barrier/kT), so it includes the zero-point energy, which the barrier leaves out. Every method's rate has r²SCAN's prefactor, in which any other mode within 15 cm⁻¹ of zero counts as 15. The modes are the whole cell's, at the lower cutoff. Structures and charges are r²SCAN's. A way that was still unjoined after a few rounds of NEBs was dropped, unless those put it under every joined hop, in which case more were run. In, Ga and Zn count as bonded to O, F or N within 2.65, 2.35 and 2.5 Å, and to Cl within 0.35 more. Two anions are bonded within 2.1 Å, or 2.3 with Cl. A metal's count of O leaves out an added O₂. Its bond to O is broken or made if it passes that length by 0.15 Å on both sides.", "film's_making": "The film is modelled by 8 cubic, periodic and stoichiometric cells of 174 atoms, with no surface and no hydrogen of their own. A learned potential cooled each from a melt, at 10 K/ps from 1,900 to 700 K, at no pressure. r²SCAN relaxed the cells to zero pressure, though a cube keeps a shear stress of about 1 GPa, and aged them: it put a vacancy (neutral, and +2) or a proton at each O, or a hydride beside each metal atom, relaxed, undid that and relaxed again, and kept any form that was over 0.04 eV lower with no O–O or metal–metal bond. A wider search can still find lower ones. A sputtered or ALD film isn't made so, and its structure may differ.", "known_errors": "At 14 sites of seven such defects in two compositions, r²SCAN's search was repeated with about twice the starts and paths. Two, of F and Cl in an O's place, found lower starts and hadn't ended. Of the others' 14 lowest barriers, eight stayed within 0.05 eV, and six fell, by 3 to 23%, so a lower hop is often missed. Converged again in cells four times as large, in r²SCAN at the lower cutoff, 13 barriers moved by 0.06 eV (root mean square; 4% of their mean), and one of them by about 20%. Another, which moves 26 atoms, didn't converge there. At the same structures, 94 r²SCAN barriers, none of them O₂'s, differed in VASP by 0.05 eV (root mean square; 4% of their mean), and the oxide ion's by 9%. Against the RPA at the same structures, 131 barriers of F, Cl, N₂ and the oxide ion differed by 8% in r²SCAN, 4% in HSE06, 5% in DD-PBE0 and 14% in HISS (root mean squares, over their mean of 1.3 eV). These defects' prefactors weren't tested, and nor was the harmonic approximation.", "lab_check": "We know of no measured barrier or rate that is surely this defect's, so these values are unchecked.", "cell": {"atoms": "In12 Ga48 Zn12 O102", "side_Å": 12.86, "film's_density_g/cm³": 5.53}, "site": "cell 5, site 85 (InGa2), an O that was chosen at random, apart from its cell's others", "charges": [{"charge": "+1", "start": {"it_is": "a fluoride ion", "its_anions": [{"atom": "F", "its_metals_(and_how_many_O_each_has)": "Ga at 1.97 Å (5 O), Ga at 2.15 Å (4 O)", "Bader_charge_e": -0.81}]}, "search": "36 relaxations at neighbouring places, 21 NEBs and 20 saddles, some of which may be the same", "hops": [{"hop": "F moves to another place", "its_move_Å": 2.79, "its_metals": {"kept": "none", "lost": "Ga2", "gained": "InGa"}, "from_its_site_at_the_start_and_the_end_Å": [0.9, 3.1], "an_O_ends_within_1_Å_of_where_it_was": false, "saddles_on_the_way": 2, "at_the_highest": "a rearrangement on the way", "film's_change": {"furthest_move": "F by 2.79 Å", "move_over_0.5_Å": "1 F, 1 Ga and 2 O", "bonds_broken": "1 In–O and 1 Ga–O", "bonds_made": "2 In–O and 2 Ga–O"}, "saddle": {"its_unstable_mode_moves_most": "O", "its_anions": [{"atom": "F", "its_metals_(and_how_many_O_each_has)": "Ga at 1.98 Å (4 O), In at 2.18 Å (5 O), Ga at 2.23 Å (4 O)", "Bader_charge_e": -0.8}], "moving_O's_metals": "Ga at 1.79 Å (4 O), Zn at 1.92 Å (4 O), In at 2.49 Å (5 O), In at 2.61 Å (5 O)", "atoms_within_3.5_Å_of_the_moving_O_xyz": "O 0.00 0.00 0.00; Ga 1.26 0.79 1.00; Zn -0.09 0.27 -1.90; F -2.30 -0.91 0.02; In -0.72 -2.33 -0.47; In -1.22 2.30 0.25; O 0.61 2.48 1.17; O -0.84 -1.41 -2.31; O -1.78 1.36 -1.77; O 1.74 -0.45 2.29; O 2.97 0.53 0.13; O 1.74 0.56 -2.49; O 0.40 -2.90 1.20; O -3.03 1.36 0.67; Ga 2.99 -0.60 -1.61; O 2.84 -1.98 -0.32", "imaginary_wavenumber_cm⁻¹": 107}, "end": {"it_is": "a fluoride ion", "its_anions": [{"atom": "F", "its_metals_(and_how_many_O_each_has)": "Ga at 2.04 Å (4 O), In at 2.12 Å (4 O)", "Bader_charge_e": -0.79}]}, "end_over_the_start_eV": {"r²SCAN": 1.48, "HSE06": 1.55, "DD-PBE0": 1.57, "HISS": 1.69, "HSE06, relaxed": 1.54}, "barrier_eV": {"r²SCAN": 1.76, "HSE06": 1.87, "DD-PBE0": 1.89, "HISS": 2.0, "HSE06, relaxed": 1.87}, "barrier's_range_across_methods": {"eV": 0.24, "percent_of_their_mean": 13}, "zero-point_change_eV": -0.03, "rates": {"100 °C": {"prefactor_THz": 12.0, "log10_of_the_rate_per_second": {"r²SCAN": -10.7, "HSE06": -12.2, "DD-PBE0": -12.4, "HISS": -13.9, "HSE06, relaxed": -12.2}, "range_in_decades": 3.2}, "250 °C": {"prefactor_THz": 11.0, "log10_of_the_rate_per_second": {"r²SCAN": -3.9, "HSE06": -5.0, "DD-PBE0": -5.1, "HISS": -6.2, "HSE06, relaxed": -5.0}, "range_in_decades": 2.3}, "400 °C": {"prefactor_THz": 10.0, "log10_of_the_rate_per_second": {"r²SCAN": -0.1, "HSE06": -1.0, "DD-PBE0": -1.1, "HISS": -1.9, "HSE06, relaxed": -1.0}, "range_in_decades": 1.8}}}], "barriers_of_the_other_hops_that_were_found,_in_r²SCAN_at_the_lower_cutoff_eV": [2.1, 2.25, 2.56, 2.63, 3.31], "notes": ["While its hops were searched, it settled 0.08 eV under the first search's lowest form, in r²SCAN, and they start from there."]}], "note_on_the_runs": "A run of rough relaxations has up to four, with the time of all and the steps of the longest.", "run_times": ["rough r²SCAN relaxations of a search, in our DFT code, 10 runs (174 atoms): 475 to 1,483 s each on 4 vCPUs (AMD EPYC, Intel Xeon).", "rough r²SCAN bands, with their saddles and descents, in our DFT code, 21 runs (174 atoms): 268 to 3,243 s each on 4 vCPUs (AMD EPYC, Intel Xeon).", "r²SCAN saddle search and single point, in our DFT code (174 atoms): 496 s on 8 vCPUs (Intel Xeon).", "single points in HSE06, DD-PBE0, HISS, with the search for lower states, in our DFT code, 2 runs (174 atoms): 54 to 55 s each on one H100.", "HSE06 saddle search and single point, in our DFT code (174 atoms): 27 s on one H100.", "r²SCAN relaxation and single point, in our DFT code (174 atoms): 306 s on 8 vCPUs (Intel Xeon).", "HSE06 relaxation and single point, in our DFT code (174 atoms): 32 s on one H100.", "the whole cell's rough r²SCAN force constants, by finite differences, in our DFT code, 2 runs (174 atoms): 231 to 244 s each on one H100."]}